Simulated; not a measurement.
{"material": "Pm-3m TbZn(110) on P-4m2 InGaP₂(100) [zincblende (110)]", "family": "metals on semiconductors and insulators", "design": {"substrate": "InGaP2", "film": "TbZn", "fit": 1}, "method": "One abrupt interface between two stoichiometric slabs in vacuum, at 0 K, with the film strained to the substrate. Indices are on the axes of each space group's standard setting. Each crystal was relaxed beforehand in r²SCAN+rVV10 in VASP. The learned potential PET-MAD ranked its faces and endings, and with D3 chose the arrangement, and but for magnetic metals and some other magnets set the film's thinning and inner displacements and each slab's far face, which DFT holds as they are. r²SCAN+rVV10 in our DFT code (PAW, 480 eV, dipole correction) relaxed up to 6 Å on each side of the interface, and the same atoms of each slab alone, for up to three pairs of endings. The values are those of the pair with the highest work of separation less the cost of its two cuts, which is the potential's less what the bare slabs gain in DFT. Band edges are those of the unstrained bulk crystals in HSE06, plus any spin–orbit shift from r²SCAN in VASP, lined up by the atoms' potentials in each slab's middle, and followed to the interface along any field there.", "check_against_measurements": {"summary": "The barriers were compared with published measurements on 249 pairs, whatever face was measured and with a pair's two barriers related by its measured gap, and were 0.45 eV off for electrons and 0.53 for holes (root mean square), with the largest misses on wide gaps. Their differences between two substrates under one metal beat predicting none, though for electrons only narrowly without the gaps of over 5 eV, but those between two metals on one substrate didn't: they were 0.44 eV off against 0.38, though 70% of those measured at 0.2 eV or more had the right sign. The works were compared with those of 62 pairs, mostly from liquid drops on ceramics or glass and then raised by 28% (the median by which the solid metals' calculated surface energies exceed their liquids' measured surface tensions), and were 0.76 J/m² too high on average, most of all on nitrides, SiC and diamond, and their differences were worse than predicting none (1.04 against 0.54 J/m²). The dipole is unchecked. Where two metals' barriers were calculated to differ by 0.65 eV or more, the measured difference was typically a third of that, so a ranking of metals is the calculation's, and may not hold in real contacts. The 25 electron barriers that were calculated at 0.6 eV or less, with 1.5 eV or more for holes, were 0.5 eV too low on average. About a fifth of the library was added after this comparison: most of its magnets, ordered alloys and semimetals, every crystal of over 24 atoms, and those with Pr, Nd or a noble gas. Eleven electron barriers with those metals, seven of them Cr's, were then 0.77 eV off, or 0.43 without Cr on BN, which was 2.2 eV too low. Three more were stopped unfinished.", "properties": {"electron barrier": {"bar": "missed, with an error in a change of substrate of 0.63 eV, against a bar of 0.40 and 1.31 for predicting no change", "least_change_taken_as_resolved": "0.65 eV"}, "hole barrier": {"bar": "missed, with an error in a change of substrate of 0.80 eV, against a bar of 0.40 and 1.71 for predicting no change", "least_change_taken_as_resolved": "0.8 eV"}}, "failed": {"a barrier's change between two metals on one substrate": "an error of 0.44 eV, against a bar of 0.40 and 0.38 for predicting no change", "work of separation": "an error in a change of 1.04 J/m², against a bar of 0.45 and 0.54 for predicting no change"}}, "known_limit": "Against measurements of liquid metals on crystals with a gap, this method's works of separation did worse than predicting no change. They are those of ideal, clean faces, and can be many times the measured ones, above all on diamond, SiC and nitrides. Where our DFT code holds a lanthanide's 4f shell in the core, it uses pslibrary's PAW files with an added f projector. That projector was set by agreement with VASP, so a repeat in VASP isn't wholly independent.", "warnings": ["Under this face, InGaP₂'s ordered cell has planes with unlike shares of In and Ga, where a random alloy's are alike. So its bare levels and the values belong to this ordering and ending, and needn't be the alloy's.", "The 4f electrons of Tb are held in the core, as for a trivalent atom, by pslibrary's PAW files with an added f projector that was set by agreement with VASP.", "InGaP₂ is a small ordered cell, which stands for a crystal whose mixed atoms are usually disordered. Its gap and band edges may differ from a random one's by a few tenths of an eV.", "Nothing tests how far the two crystals would react in time, or whether this interface could be grown. Other faces, endings or oxygen contents can give very different values."], "caution": "Some of these results are doubtful; see the notes after them.", "substrate": {"formula": "InGaP2", "space_group": "P-4m2", "lattice_lengths_A": [3.985, 3.985, 5.709], "face": "(100)", "cells_in_the_ending": 1, "outer_planes_before_relaxing": "InP, GaP at 2.0 Å", "on_the_relaxed_bare_face": "each element's outermost atom lies at a depth of 0.0 Å for P, 0.6 Å for In and 2.1 Å for Ga", "hse06_gap_eV": 1.78, "r2scan_rvv10_gap_without_spin_orbit_coupling_eV": 1.39, "spin_orbit_coupling_included": true, "bare_ionisation_energy_eV": 5.41, "bare_electron_affinity_eV": 3.63}, "film": {"formula": "TbZn", "space_group": "Pm-3m", "lattice_lengths_A": [3.546, 3.546, 3.546], "face": "(110)", "cells_in_the_ending": 1, "outer_planes_before_relaxing": "TbZn, TbZn at 2.5 Å", "on_the_relaxed_bare_face": "each element's outermost atom lies at a depth of 0.0 Å for Tb and 0.1 Å for Zn", "note": "The lattice lengths are the unstrained crystal's, and the bare levels the strained film's.", "bare_work_function_eV": 3.76}, "fit": "4 cells of TbZn(110) on 3 of InGaP₂(100), with [001] along [011], in 68.2 Å² and 112 atoms; the film is strained by −1.4% and −2.7% in the plane and +1.5% along its normal", "values": {"electron_barrier_eV": 0.65, "hole_barrier_eV": 1.13, "work_of_separation_J_per_m2": 2.01, "shortest_distance_across_A": 2.69, "interface_dipole_eV": -0.53}, "standard_errors": {"work_of_separation_J_per_m2": 0.03, "electron_barrier_eV": 0.03, "hole_barrier_eV": 0.03, "interface_dipole_eV": 0.14, "shortest_distance_across_A": 0.06}, "definitions": {"electron_barrier_eV": "The substrate's conduction edge less the Fermi level.", "hole_barrier_eV": "The Fermi level less the substrate's valence edge.", "work_of_separation_J_per_m2": "The energy to part the interface into two relaxed slabs, with the film still strained.", "shortest_distance_across_A": "The shortest distance between an atom of the substrate and one of the film.", "interface_dipole_eV": "How far joining raises the film's levels against the substrate's, from where a common vacuum level puts them.", "standard_errors": "Rough allowances for tied endings, a field in a slab, charge in r²SCAN's bands or a semimetal's gap on the k-mesh. They aren't statistical, and leave out the method's own error."}, "search": ["the learned potential PET-MAD, with D3's dispersion, relaxed 32 placings of 2 pairs of endings, and has a work of separation of 2.02 J/m² for this one", "InGaP₂ ends, before relaxing and in one cell of its face, in InP, GaP at 2.0 Å", "TbZn ends, before relaxing and in one cell of its face, in TbZn, TbZn at 2.5 Å", "InGaP₂'s indices are on its ordered cell's axes, and its (100) is the (110) face of its parent zincblende", "the potential has no spin, and was given Y in place of Tb"], "other_endings": ["in the same DFT with InGaP₂ ending in GaP, InP at 2.0 Å, which ranks 0.06 J/m² behind: electron barrier 0.59 eV, hole barrier 1.19 eV, dipole −0.81 eV and work of separation 1.95 J/m², with a bare ionisation energy of 5.76 eV for InGaP₂ and Zn–Ga nearest across (its joined cell's furthest atom, of Tb, moved 0.95 Å)", "another pair of endings ties with the first, in this ranking or in the potential's alone, so its values could have come first"], "bonding": "shortest distance across 2.69 Å (Tb–P, the film's atom first); contacts within 1.17 times their covalent radii and 0.7 Å of both atoms' shortest: Tb–P 10.3 per nm² at 2.69–3.33 Å, Zn–In 5.9 per nm² at 2.73–2.95 Å, Tb–In 7.3 per nm² at 2.94–3.38 Å", "structure": {"cell_A": [[3.985, 5.709, 0.0], [-7.969, 5.709, 0.0], [0.0, 0.0, 48.0]], "symbols": "Ga P In P Ga P In P Ga P In P Ga P In P Ga P In P Ga P In P Ga P In P Ga P In P Ga P In P Ga P In P Ga P In P Ga P In P Ga P In P Ga P In P Ga P In P Ga P In P Ga P In P Ga P In P Tb Zn Tb Zn Tb Zn Tb Zn Tb Zn Tb Zn Tb Zn Tb Zn Tb Zn Tb Zn Tb Zn Tb Zn Tb Zn Tb Zn Tb Zn Tb Zn Tb Zn Tb Zn Tb Zn Tb Zn", "substrate_atoms": 72, "positions_from_the_learned_potential_A": [[-2.0, 8.21, 7.32], [-3.99, 7.16, 6.62], [-3.98, 5.73, 8.76], [-1.99, 9.89, 8.93], [-1.99, 8.55, 10.91], [-3.98, 7.23, 10.84], [-3.98, 5.71, 12.86], [-1.99, 9.87, 12.86], [-1.99, 8.56, 14.86], [-3.98, 7.26, 14.86], [-3.98, 5.71, 16.85], [-1.99, 9.87, 16.85], [-1.99, 8.56, 18.84], [-3.98, 7.26, 18.84], [-3.98, 5.71, 20.83], [-1.99, 9.87, 20.83], [-1.99, 8.56, 22.83], [-3.98, 7.26, 22.83], [-4.02, 5.72, 24.85], [-2.03, 9.87, 24.78], [-2.07, 8.51, 26.68], [-4.05, 7.19, 26.98], [-3.94, 5.32, 28.87], [-2.19, 9.58, 28.74], [-5.98, 8.21, 7.32], [-0.0, 1.45, 6.62], [0.0, 0.02, 8.76], [1.99, 4.18, 8.93], [-5.97, 8.55, 10.91], [0.0, 1.52, 10.84], [0.0, 0.0, 12.86], [1.99, 4.16, 12.86], [1.99, 2.85, 14.86], [-0.0, 1.55, 14.86], [0.0, 0.0, 16.85], [1.99, 4.16, 16.85], [1.99, 2.85, 18.84], [-0.0, 1.55, 18.84], [0.0, 0.0, 20.83], [1.99, 4.16, 20.83], [1.99, 2.85, 22.83], [-0.0, 1.55, 22.83], [0.0, 0.03, 24.83], [2.02, 4.16, 24.83], [1.98, 2.97, 26.87], [0.07, 1.56, 26.83], [0.13, 0.22, 28.98], [1.95, 4.37, 28.86], [-2.0, 2.5, 7.32], [-0.0, 7.16, 6.62], [0.0, 5.73, 8.76], [-1.99, 4.18, 8.93], [-1.99, 2.84, 10.91], [0.0, 7.23, 10.84], [0.0, 5.71, 12.86], [-1.99, 4.16, 12.86], [-1.99, 2.85, 14.86], [-0.0, 7.26, 14.86], [0.0, 5.71, 16.85], [-1.99, 4.16, 16.85], [-1.99, 2.85, 18.84], [-0.0, 7.26, 18.84], [0.0, 5.71, 20.83], [-1.99, 4.16, 20.83], [-1.99, 2.85, 22.83], [-0.0, 7.26, 22.83], [0.02, 5.68, 24.78], [-2.0, 4.19, 24.8], [-1.9, 2.87, 26.74], [0.01, 7.36, 26.65], [-0.22, 6.16, 28.78], [-1.78, 3.99, 28.81], [-3.74, 7.29, 41.38], [-0.75, 7.29, 41.23], [-1.76, 5.86, 38.77], [-2.75, 8.72, 38.89], [-3.75, 7.3, 36.26], [-0.76, 7.3, 36.26], [-1.61, 5.75, 33.84], [-2.92, 8.42, 33.41], [-4.45, 8.11, 30.18], [-1.1, 7.21, 31.39], [0.24, 4.44, 41.38], [-4.74, 10.14, 41.23], [-5.74, 8.72, 38.77], [1.24, 5.87, 38.89], [0.23, 4.44, 36.26], [-4.75, 10.15, 36.26], [2.09, 3.06, 33.64], [1.37, 6.1, 33.46], [0.16, 4.41, 31.1], [3.08, 5.04, 31.53], [-5.74, 4.44, 41.38], [-2.75, 4.43, 41.23], [-3.75, 3.01, 38.77], [-4.74, 5.87, 38.89], [-5.74, 4.44, 36.26], [-2.75, 4.44, 36.26], [-3.87, 3.13, 33.75], [-4.55, 6.14, 33.57], [-5.78, 4.62, 31.29], [-2.97, 5.42, 31.41], [-1.75, 1.58, 41.38], [-6.73, 7.29, 41.23], [-7.73, 5.86, 38.77], [-0.76, 3.01, 38.89], [-1.76, 1.59, 36.26], [-6.74, 7.3, 36.26], [-7.63, 5.75, 33.94], [-0.9, 2.74, 33.51], [-2.23, 2.05, 30.86], [0.74, 1.5, 31.43]], "relaxed_positions_A": [[-2.0, 8.21, 7.32], [-3.99, 7.16, 6.62], [-3.98, 5.73, 8.76], [-1.99, 9.89, 8.93], [-1.99, 8.55, 10.91], [-3.98, 7.23, 10.84], [-3.98, 5.71, 12.86], [-1.99, 9.87, 12.86], [-1.99, 8.56, 14.86], [-3.98, 7.26, 14.86], [-3.98, 5.71, 16.85], [-1.99, 9.87, 16.85], [-1.99, 8.56, 18.84], [-3.98, 7.26, 18.84], [-3.98, 5.71, 20.83], [-1.99, 9.87, 20.83], [-1.99, 8.56, 22.83], [-3.98, 7.26, 22.83], [-4.02, 5.72, 24.87], [-2.03, 9.88, 24.77], [-2.08, 8.53, 26.7], [-4.05, 7.19, 26.97], [-3.94, 5.34, 28.89], [-2.19, 9.64, 28.75], [-5.98, 8.21, 7.32], [-0.0, 1.45, 6.62], [0.0, 0.02, 8.76], [1.99, 4.18, 8.93], [-5.97, 8.55, 10.91], [0.0, 1.52, 10.84], [0.0, 0.0, 12.86], [1.99, 4.16, 12.86], [1.99, 2.85, 14.86], [0.0, 1.55, 14.86], [0.0, 0.0, 16.85], [1.99, 4.16, 16.85], [1.99, 2.85, 18.84], [0.0, 1.55, 18.84], [0.0, 0.0, 20.83], [1.99, 4.16, 20.83], [1.99, 2.85, 22.83], [0.0, 1.55, 22.83], [0.01, 0.03, 24.84], [2.02, 4.17, 24.81], [1.98, 2.98, 26.87], [0.07, 1.57, 26.82], [0.14, 0.3, 29.02], [1.97, 4.43, 28.83], [-2.0, 2.5, 7.32], [-0.0, 7.16, 6.62], [0.0, 5.73, 8.76], [-1.99, 4.18, 8.93], [-1.99, 2.84, 10.91], [0.0, 7.23, 10.84], [0.0, 5.71, 12.86], [-1.99, 4.16, 12.86], [-1.99, 2.85, 14.86], [0.0, 7.26, 14.86], [0.0, 5.71, 16.85], [-1.99, 4.16, 16.85], [-1.99, 2.85, 18.84], [0.0, 7.26, 18.84], [0.0, 5.71, 20.83], [-1.99, 4.16, 20.83], [-1.99, 2.85, 22.83], [0.0, 7.26, 22.83], [0.02, 5.69, 24.8], [-1.99, 4.19, 24.8], [-1.89, 2.89, 26.76], [0.0, 7.38, 26.67], [-0.21, 6.19, 28.82], [-1.78, 4.01, 28.82], [-3.74, 7.24, 41.45], [-0.75, 7.23, 41.3], [-1.75, 5.81, 38.84], [-2.75, 8.67, 38.96], [-3.75, 7.24, 36.33], [-0.76, 7.24, 36.33], [-1.59, 5.65, 33.84], [-2.93, 8.35, 33.51], [-4.44, 8.19, 30.12], [-1.11, 7.21, 31.43], [0.24, 4.38, 41.45], [-4.73, 10.09, 41.3], [-5.74, 8.67, 38.84], [1.24, 5.81, 38.96], [0.24, 4.39, 36.33], [-4.74, 10.1, 36.33], [2.06, 3.0, 33.67], [1.37, 6.08, 33.47], [0.17, 4.39, 31.11], [3.07, 5.03, 31.57], [-5.73, 4.38, 41.45], [-2.74, 4.38, 41.3], [-3.74, 2.96, 38.84], [-4.74, 5.81, 38.96], [-5.74, 4.39, 36.33], [-2.75, 4.39, 36.33], [-3.88, 3.11, 33.76], [-4.53, 6.1, 33.61], [-5.77, 4.62, 31.33], [-2.95, 5.42, 31.43], [-1.75, 1.53, 41.45], [-6.73, 7.23, 41.3], [-7.73, 5.81, 38.84], [-0.75, 2.96, 38.96], [-1.75, 1.53, 36.33], [-6.74, 7.24, 36.33], [-7.61, 5.64, 33.98], [-0.91, 2.66, 33.55], [-2.23, 2.05, 30.93], [0.76, 1.48, 31.47]], "largest_force_eV_per_A": 0.033}, "notes_on_the_results": {"warnings": ["The joined cell has rearranged, moving an atom of Tb in TbZn by 1.6 Å, and another search could end elsewhere."]}, "run_times": ["structure search with the learned potential PET-MAD and D3 (112 atoms): 225 s on 16 vCPUs (Intel Xeon).", "r²SCAN+rVV10 potentials and edges of a bulk crystal in our DFT code (4 atoms): 5 s on 16 vCPUs (AMD EPYC).", "HSE06 band edges of a bulk crystal in our DFT code (4 atoms): 8 s on 16 vCPUs (AMD EPYC).", "r²SCAN+rVV10 relaxation of a slab in our DFT code, 5 runs (40 to 112 atoms): 42 to 296 s each on 16 vCPUs (AMD EPYC, Intel Xeon).", "r²SCAN+rVV10 single point of a slab in our DFT code, 5 runs (40 to 112 atoms): 84 to 518 s each on 16 vCPUs (AMD EPYC, Intel Xeon)."]}